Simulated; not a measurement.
{"subject": "a clean grain boundary", "material": "MoP (WC type)", "boundary": "(10-13) twin boundary", "method": "Plane-wave PAW DFT in our DFT code, at 0 K, without vibrations or spin–orbit coupling. The cell is a periodic bicrystal of 52 atoms, with two equivalent boundaries about 13 Å apart. r²SCAN relaxed its atoms (to 0.01 eV/Å, from a shaken start in place of the program's test for saddles) and its third vector, with the other two held at r²SCAN's bulk lattice. The boundary's energy is the bicrystal's excess over the perfect crystal, on the same k-points in the plane. The work of separation is the energy to part one boundary into two faces in the same repeat, so it has no plastic work and no larger reconstruction. The faces are as the cut leaves them, and may keep part of the boundary. r²SCAN relaxed the faces on a coarser mesh, and their energy is on the bicrystal's. The values in PBEsol and RPBE are single points on r²SCAN's structures, scaled evenly to each method's own bulk volume. The bicrystal's mesh has 112 k-points, a Gaussian smearing of 0.15 eV is extrapolated to none, and the smooth cutoff's middle is 450 eV in r²SCAN, 450 eV in PBEsol and 450 eV in RPBE. The search for lower electronic states was on for these energies.", "search": "Potentials only proposed the structures. 1,024 trials, many with annealing, varied the grains' slide and the boundary's number of atoms, in repeats of up to 2 coincidence cells, at the crystal's own composition. Most ran on the learned potential NEP89, and the learned potential PET-MAD ranked the best. The first two searches, which were independent, ended on the same energy. r²SCAN relaxed 3 candidates, and this is the lowest that ended soundly, or the simplest within 0.003 J/m² plus 0.7% of it. The cut is the weakest that the potential found among 30 flat and wavy ones, with the two weakest compared in r²SCAN.", "lab_check": "Our energies of conducting compounds' boundaries have no lab check, as we found no usable measurement.", "our_tests": "These are of samples from all our crystals. Of 62 boundaries searched again, about three times as long and from other seeds, 4 fell by 3 to 5% in energy and no other by over 1%. In 30, grains 1.7 times as thick changed the energy by 1.3% on average (at most 6.5%), and the excess volume by 0.03 Å (10% of its mean). Relaxing 13 again, with no symmetry and the program's own tolerances and test for saddles, left 12 within 0.5%, while one grain of the other transformed. On six, VASP's r²SCAN was within 3% of our DFT code's in the work of separation, and in the energy within 4%, or 0.003 J/m² for a twin of 0.02.", "doubts": ["Its work of separation is an upper bound, as a larger repeat or a further search may find a weaker cut."], "geometry": {"relation": "The upper grain is the lower one turned by 180° about the boundary's normal.", "disorientation_deg": 72, "lower_grain's_directions": {"x": "[1-210]", "y": "[30-3-2]"}, "r²SCAN_lattice_constants_A": [3.235, 3.235, 3.181], "in_series": ["twins by 180° on planes through [1-210], at 42° (twice the plane's angle to (0001))", "twins by 180° about the boundary's normal"]}, "boundary_energy_J_m2": {"r²SCAN": 1.444, "PBEsol": 1.474, "RPBE": 1.274}, "work_of_separation_J_m2": {"r²SCAN": 3.49, "PBEsol": 3.91, "RPBE": 2.86}, "agreement": "The methods agree on the sign of the boundary's energy, and span 14% of r²SCAN's value. The methods agree on the sign of the work of separation, and span 30% of r²SCAN's value.", "r²SCAN_plain_faces": {"about": "r²SCAN relaxed the perfect crystal's slab, 14 Å thick or more and in its smallest repeat, at the flat cut on this plane that the potential found weakest. Where the grains' planes differ, it's the mean of their two slabs. They weren't rebuilt, and here lie well above the faces that the boundary's own cut leaves. The work to those faces is the work of that cleaving less the boundary's energy.", "work_of_cleaving_the_perfect_crystal_J_m2": 5.38, "work_of_separation_to_those_faces_J_m2": 3.93}, "r²SCAN_form": {"about": "A bond joins unlike atoms within 3.07 Å, so any between like atoms go uncounted. An atom is disturbed if its nearest shells, of twelve or more atoms, lie, as a root mean square, over a tenth of the shortest bond from their places in either grain. A hole's radius is the distance from its middle to the nearest nucleus. Counts are for one boundary.", "excess_volume_A3_per_A2": 0.39, "repeat_in_coincidence_cells": 1, "repeat's_area_A2": 29.1, "the_boundary's_plane_is": "no mirror or glide plane", "disturbed_atoms_per_nm2": 37.8, "net_bonds_missing_per_nm2": 10.3, "bonds_cut_in_separation_per_nm2": 24.1, "shortest_distances_A": {"bicrystal": {"Mo–Mo": 2.61, "Mo–P": 2.36, "P–P": 2.97}, "bulk": {"Mo–Mo": 3.18, "Mo–P": 2.45, "P–P": 3.18}}, "roomiest_hole's_radius_A": {"bicrystal": 2.22, "bulk": 2.03}}, "r²SCAN_sites": {"about": "The 11 most disturbed of the boundary's unlike sites, and then the bulk's.", "columns": ["element", "height_over_the_boundary_A", "in_each_repeat", "bonds", "shortest_bond_A", "mean_bond_A", "voronoi_volume_A3", "bader_charge_e"], "rows": [["P", 0.41, 1, 6, 2.43, 2.49, 15.7, -0.84], ["Mo", 0.38, 1, 6, 2.46, 2.52, 16.1, 0.86], ["Mo", -0.91, 1, 5, 2.36, 2.46, 15.2, 0.75], ["P", -0.88, 1, 5, 2.45, 2.49, 16.1, -0.71], ["P", 1.52, 1, 4, 2.39, 2.42, 16.4, -0.55], ["Mo", -1.81, 1, 5, 2.38, 2.42, 15.7, 0.79], ["Mo", 1.7, 1, 5, 2.41, 2.46, 15.4, 0.7], ["P", 2.28, 1, 6, 2.42, 2.51, 15.2, -0.88], ["P", -1.84, 1, 6, 2.44, 2.49, 15.2, -0.92], ["P", -2.99, 1, 6, 2.36, 2.41, 14.0, -0.84], ["Mo", 2.59, 1, 6, 2.41, 2.45, 14.3, 0.85], ["Mo", "bulk", null, 6, 2.45, 2.45, 14.4, 0.81], ["P", "bulk", null, 6, 2.45, 2.45, 14.4, -0.81]]}, "r²SCAN_other_forms": [{"repeat_in_coincidence_cells": 1, "boundary_energy_J_m2": 1.77, "excess_volume_A3_per_A2": 0.23}, {"repeat_in_coincidence_cells": 1, "boundary_energy_J_m2": 1.855, "excess_volume_A3_per_A2": 0.65}], "r²SCAN_structure": {"about": "The relaxed bicrystal, in Cartesian Å. One boundary lies at z = 13.29, and the other at about 0.", "cell": [[3.235, 0.0, 0.0], [-1.618, 8.987, 0.0], [0.0, 0.0, 26.571]], "atoms": ["Mo 0.00 5.32 0.38", "P 1.62 0.59 0.41", "P 0.00 3.13 1.52", "Mo 1.62 8.13 1.70", "P 1.62 5.78 2.28", "Mo 1.62 1.70 2.59", "P 0.00 8.37 3.47", "Mo 0.00 4.37 3.57", "P 0.00 2.05 4.41", "Mo 1.62 6.91 4.57", "P 1.62 4.64 5.39", "Mo 1.62 0.61 5.57", "P 0.00 7.25 6.38", "Mo 0.00 3.22 6.57", "P 0.00 0.92 7.38", "Mo 1.62 5.81 7.56", "P 1.62 3.52 8.41", "Mo 0.00 8.44 8.50", "P 0.00 6.12 9.37", "Mo 0.00 2.10 9.55", "P 1.62 8.70 10.30", "Mo 1.62 4.70 10.58", "P 1.62 2.42 11.45", "Mo 0.00 7.41 11.48", "Mo 0.00 0.82 12.38", "P 0.00 5.15 12.41", "Mo 1.62 3.67 13.67", "P 0.00 8.40 13.69", "P 1.62 5.85 14.80", "Mo 0.00 0.86 14.99", "P 0.00 3.21 15.56", "Mo 0.00 7.29 15.88", "P 1.62 0.62 16.76", "Mo 1.62 4.62 16.85", "P 1.62 6.94 17.70", "Mo 0.00 2.08 17.86", "P 0.00 4.35 18.68", "Mo 0.00 8.38 18.86", "P 1.62 1.74 19.66", "Mo 1.62 5.76 19.85", "P 1.62 8.07 20.67", "Mo 0.00 3.18 20.84", "P 0.00 5.47 21.70", "Mo 1.62 0.55 21.79", "P 1.62 2.86 22.65", "Mo 1.62 6.89 22.84", "P 0.00 0.28 23.58", "Mo 0.00 4.29 23.86", "P 0.00 6.56 24.73", "Mo 1.62 1.57 24.76", "Mo 1.62 8.16 25.67", "P 1.62 3.84 25.70"]}, "run_times": ["search for the boundary's low forms, on the learned potential NEP89 (in LAMMPS) and the learned potential PET-MAD, 2 runs: 340 to 347 s each on 16 vCPUs (AMD EPYC, Intel Xeon).", "r²SCAN relaxation of the bulk, in our DFT code (2 atoms): 25 s on 16 vCPUs (AMD EPYC).", "r²SCAN relaxation of one form of the boundary, with single points of it and of the perfect crystal, in our DFT code, 3 runs (48 to 52 atoms): 116 to 1,238 s each on 16 vCPUs (AMD EPYC, Intel Xeon).", "r²SCAN single points of the bicrystal and the perfect crystal, in our DFT code, 3 runs (48 to 52 atoms): 353 to 782 s each on 16 vCPUs (AMD EPYC, Intel Xeon 6975P-C).", "search for the weakest cut, on the learned potential PET-MAD (52 atoms): 91 s on 16 vCPUs (AMD EPYC).", "r²SCAN relaxation and single point of the cleaved cell, in our DFT code, 3 runs (30 to 52 atoms): 268 to 1,011 s each on 16 vCPUs (AMD EPYC, Intel Xeon).", "PBEsol relaxation of the bulk, in our DFT code (2 atoms): 21 s on 16 vCPUs (AMD EPYC).", "PBEsol single points of the bicrystal and the perfect crystal, in our DFT code (26 atoms): 738 s on 16 vCPUs (Intel Xeon).", "PBEsol single point of the cleaved cell, in our DFT code (52 atoms): 186 s on 16 vCPUs (AMD EPYC).", "RPBE relaxation of the bulk, in our DFT code (2 atoms): 25 s on 16 vCPUs (AMD EPYC).", "RPBE single points of the bicrystal and the perfect crystal, in our DFT code (52 atoms): 344 s on 16 vCPUs (Intel Xeon 6975P-C).", "RPBE single point of the cleaved cell, in our DFT code (52 atoms): 243 s on 16 vCPUs (AMD EPYC).", "search for the perfect crystal's weakest flat cut, on the learned potential PET-MAD (30 atoms): 20 s on 8 vCPUs (AMD EPYC)."]}